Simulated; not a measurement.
{"series": "Thermal ALD on Mo₅Si₃(110) from Mo(C6H6)2", "what_changes": "the co-reactant", "about": "These values are gathered from the members' own records, and the series may have further members that aren't given here. A pair of members is compared in the methods that have both. The methods disagree on it if two put it in opposite orders, each by more than any stated margin, and it's otherwise too close to tell if one is within that margin. Signs are counted likewise. A percentage is null where the mean size is within the margin. Agreement between methods doesn't show that they're right.", "quantities": [{"quantity": "the width of the film's window of self-limited growth up to 400 °C, in K (25 for each temperature in it)", "methods_and_checks": ["Our own mean-field simulations of thermal ALD on one face of the film, every 25 °C from 50 to 650 °C, with rate constants from plane-wave DFT: rev-vdW-DF2's structures and vibrations, and each functional's single points. Doses are 10 Pa of the precursor for 2 s and 100 Pa of each co-reactant for 10 s. optB88-vdW is close kin to rev-vdW-DF2, and RPBE has no dispersion, which can give a molecule a false barrier to landing. The model has only the film's own surface and buries free carbon only where a quantity says so, so it can miss the decomposition that ends a real window. It assumes that by-products never return, so that an uphill cycle can run, that a dose of Si or B limits itself, and that just one layer of a compound film can react in a cycle, and mixes freely. It also assumes that H and a co-reactant's own species don't crowd the precursor's, though in DFT's layers they do. Many windows rest on that, so a note gives rev-vdW-DF2's value with shared crowding where it differs. Each cycle has its own list of steps, whose choice can change a carbon-bearing precursor's growth hundreds of times, and decide whether there is any. A full layer can jam, since a step's products need their whole size in it, which can give a false lack of growth. Growth can be very sensitive to those sizes: making one residue 7% smaller cut one cycle's a hundredfold, and giving fragments that differ only in H their own sizes, in place of one, moved some onsets by over 200 K, in several functionals alike. Growth counts as the film's where it's near its composition, the precursor doesn't go on depositing with its residues, and no one foreign solid stays favoured, with over one atom a nm² of its foreign elements on the face, through all the doses (in unlimited growth, the precursor's) of the last cycle, or of most of the last ones where they swing. One usually is after some dose, so a real film may be impure. Growth doesn't count as self-limited where a longer dose of the precursor, or of a co-reactant with Al or Zn, was found to raise the deposit steeply, to several layers. All four functionals put every checked deposition from a halide, a carbonyl or RuO4 too far uphill, by about half of its enthalpy's mean size, so a lack of growth, or etching, may be false even where they agree. This model missed our pass mark against published processes (70% of each outcome right, and temperatures within 50 K, better than guessing their median and 75% in order). So did an earlier version, whose cases guided its changes. It ran at its own doses, on flat faces, and is fitted to no case, but wasn't built blind to any. Growth counted, self-limited or not, at any temperature that the paper tried, unless one foreign solid stayed favoured. The figures are rev-vdW-DF2's. Its new cases are too few for a pass. Of 6 processes that grew the metal, it grew it in 3, but all of those are just old cases with one more dose. In 6 that grew an oxide or a nitride, it grew no metal, but nothing else either. For 7 precursors, its temperatures of decomposition were a mean 219 K from the published ones (42% of the absolute temperature; +162 K with its sign), or 120 K (23%; +40 K) if their carbon can become graphite, against 85 K for guessing their median. Many of the published ones are only upper bounds, and one is disputed. On the old cases, which are no test of the changes, it grew the metal in 19 of the 24 that did (RPBE in 4, and rev-vdW-DF2 in 2 if every adsorbate crowds every other), and wrongly in 3 of the 11 that didn't. It was off by 78 K (16%; +58 K) in 18 lowest reported temperatures of growth, against 47 K for guessing, and by 267 K (50%; +255 K) in 8 of decomposition, or 126 K (24%; +37 K) with graphite, against 86 K. Temperatures outside 50 to 650 °C count as those ends, and without graphite 9 of the 15 precursors didn't decompose below 650 °C. Most of the processes that grew the metal burn the ligands of Ru, Rh or Ir, and none confirms the model's growth from a chloride, or of a silicide or an aluminide. The model also missed our pass mark on published processes for Co, Cu, Ni, Pt, W and four nitrides, with no silicide or aluminide among them. They were listed beforehand, but the model was then changed after runs on closely related cycles, and a few weren't calculated. In rev-vdW-DF2 it grew the metal in 13 of 15 that did (7 if every adsorbate crowds every other, and 4 in RPBE), though two of those were only a Cu precursor's own decomposition. The count stayed at 13 until more of nitrogen's steps were added, which made it 14, but that came after these results had been seen, so the gain is no test. It grew the metal in just 2 of 12 more that had been set aside as poorer tests. It grew a conducting nitride in 2 of 10 that did, and only from 450 °C. Of 28 that gave an oxide, another nitride or nothing, it wrongly grew the conductor in 11 (4 with that crowding), and nothing in 14. With O₂ or O₃ as the only co-reactant, all 12 processes of Co, Cu, Ni and W really gave oxides, but it gave the metal in 7. It was off by a mean 122 K (23% of the absolute temperature; +89 K with its sign) in 11 lowest reported temperatures of growth, most of all on the nitrides, against 79 K for guessing their median. In 11 temperatures of decomposition, many only bounds and none on Cu or Ni, it was off by 264 K (51%; +264 K), or 135 K (26%; +84 K) with graphite, against 66 K. Those figures count as 650 °C the 2 that didn't grow below that, and the 7 that didn't decompose (1 with graphite)."], "members": [{"member": "Si2Cl6 and then H2", "note": "The precursor's carbon has no sink in the model's main runs, so any that stays shuts the face, and limits the growth by assumption. A lack of deposition by the precursor alone, or a window's upper end, is therefore no sign that it's stable. In the other limit, if its carbon can also become graphite with no barrier, which may be too easy, the precursor alone first goes on depositing at 500 °C in rev-vdW-DF2. Only bare C atoms and chains become graphite, so any other fragments can jam the face, and delay that by over 100 K. ", "rev-vdW-DF2": 0.0, "r²SCAN+rVV10": 0.0, "optB88-vdW": 0.0, "RPBE": 0.0}, {"member": "Si2H6", "note": "The precursor's carbon has no sink in the model's main runs, so any that stays shuts the face, and limits the growth by assumption. A lack of deposition by the precursor alone, or a window's upper end, is therefore no sign that it's stable. In the other limit, if its carbon can also become graphite with no barrier, which may be too easy, the precursor alone first goes on depositing at 500 °C in rev-vdW-DF2. Only bare C atoms and chains become graphite, so any other fragments can jam the face, and delay that by over 100 K. ", "rev-vdW-DF2": 0.0, "r²SCAN+rVV10": 0.0, "optB88-vdW": 0.0, "RPBE": 0.0}, {"member": "Si3H8", "note": "The precursor's carbon has no sink in the model's main runs, so any that stays shuts the face, and limits the growth by assumption. A lack of deposition by the precursor alone, or a window's upper end, is therefore no sign that it's stable. In the other limit, if its carbon can also become graphite with no barrier, which may be too easy, the precursor alone first goes on depositing at 500 °C in rev-vdW-DF2. Only bare C atoms and chains become graphite, so any other fragments can jam the face, and delay that by over 100 K. ", "rev-vdW-DF2": 0.0, "r²SCAN+rVV10": 0.0, "optB88-vdW": 0.0, "RPBE": 0.0}, {"member": "SiCl4 and then H2", "note": "The precursor's carbon has no sink in the model's main runs, so any that stays shuts the face, and limits the growth by assumption. A lack of deposition by the precursor alone, or a window's upper end, is therefore no sign that it's stable. In the other limit, if its carbon can also become graphite with no barrier, which may be too easy, the precursor alone first goes on depositing at 500 °C in rev-vdW-DF2. Only bare C atoms and chains become graphite, so any other fragments can jam the face, and delay that by over 100 K. ", "rev-vdW-DF2": 0.0, "r²SCAN+rVV10": 0.0, "optB88-vdW": 0.0, "RPBE": 0.0}, {"member": "SiH2Cl2", "note": "The precursor's carbon has no sink in the model's main runs, so any that stays shuts the face, and limits the growth by assumption. A lack of deposition by the precursor alone, or a window's upper end, is therefore no sign that it's stable. In the other limit, if its carbon can also become graphite with no barrier, which may be too easy, the precursor alone first goes on depositing at 500 °C in rev-vdW-DF2. Only bare C atoms and chains become graphite, so any other fragments can jam the face, and delay that by over 100 K. ", "rev-vdW-DF2": 0.0, "r²SCAN+rVV10": 0.0, "optB88-vdW": 0.0, "RPBE": 0.0}, {"member": "SiH2I2", "note": "The precursor's carbon has no sink in the model's main runs, so any that stays shuts the face, and limits the growth by assumption. A lack of deposition by the precursor alone, or a window's upper end, is therefore no sign that it's stable. In the other limit, if its carbon can also become graphite with no barrier, which may be too easy, the precursor alone first goes on depositing at 500 °C in rev-vdW-DF2. Only bare C atoms and chains become graphite, so any other fragments can jam the face, and delay that by over 100 K. ", "rev-vdW-DF2": 0.0, "r²SCAN+rVV10": 0.0, "optB88-vdW": 0.0, "RPBE": 0.0}, {"member": "SiH3CH3", "note": "The precursor's carbon has no sink in the model's main runs, so any that stays shuts the face, and limits the growth by assumption. A lack of deposition by the precursor alone, or a window's upper end, is therefore no sign that it's stable. In the other limit, if its carbon can also become graphite with no barrier, which may be too easy, the precursor alone first goes on depositing at 500 °C in rev-vdW-DF2. Only bare C atoms and chains become graphite, so any other fragments can jam the face, and delay that by over 100 K. ", "rev-vdW-DF2": 0.0, "r²SCAN+rVV10": 0.0, "optB88-vdW": 0.0, "RPBE": 0.0}, {"member": "SiH3Cl", "note": "The precursor's carbon has no sink in the model's main runs, so any that stays shuts the face, and limits the growth by assumption. A lack of deposition by the precursor alone, or a window's upper end, is therefore no sign that it's stable. In the other limit, if its carbon can also become graphite with no barrier, which may be too easy, the precursor alone first goes on depositing at 500 °C in rev-vdW-DF2. Only bare C atoms and chains become graphite, so any other fragments can jam the face, and delay that by over 100 K. ", "rev-vdW-DF2": 0.0, "r²SCAN+rVV10": 0.0, "optB88-vdW": 0.0, "RPBE": 0.0}, {"member": "SiH3N(CH3)2", "note": "The precursor's carbon has no sink in the model's main runs, so any that stays shuts the face, and limits the growth by assumption. A lack of deposition by the precursor alone, or a window's upper end, is therefore no sign that it's stable. In the other limit, if its carbon can also become graphite with no barrier, which may be too easy, the precursor alone first goes on depositing at 500 °C in rev-vdW-DF2. Only bare C atoms and chains become graphite, so any other fragments can jam the face, and delay that by over 100 K. ", "rev-vdW-DF2": 0.0, "r²SCAN+rVV10": 0.0, "optB88-vdW": 0.0, "RPBE": 0.0}, {"member": "SiH4", "note": "The precursor's carbon has no sink in the model's main runs, so any that stays shuts the face, and limits the growth by assumption. A lack of deposition by the precursor alone, or a window's upper end, is therefore no sign that it's stable. In the other limit, if its carbon can also become graphite with no barrier, which may be too easy, the precursor alone first goes on depositing at 500 °C in rev-vdW-DF2. Only bare C atoms and chains become graphite, so any other fragments can jam the face, and delay that by over 100 K. ", "rev-vdW-DF2": 0.0, "r²SCAN+rVV10": 0.0, "optB88-vdW": 0.0, "RPBE": 0.0}, {"member": "SiH4 and then H2", "note": "The precursor's carbon has no sink in the model's main runs, so any that stays shuts the face, and limits the growth by assumption. A lack of deposition by the precursor alone, or a window's upper end, is therefore no sign that it's stable. In the other limit, if its carbon can also become graphite with no barrier, which may be too easy, the precursor alone first goes on depositing at 500 °C in rev-vdW-DF2. Only bare C atoms and chains become graphite, so any other fragments can jam the face, and delay that by over 100 K. ", "rev-vdW-DF2": 0.0, "r²SCAN+rVV10": 0.0, "optB88-vdW": 0.0, "RPBE": 0.0}, {"member": "SiHCl3 and then H2", "note": "The precursor's carbon has no sink in the model's main runs, so any that stays shuts the face, and limits the growth by assumption. A lack of deposition by the precursor alone, or a window's upper end, is therefore no sign that it's stable. In the other limit, if its carbon can also become graphite with no barrier, which may be too easy, the precursor alone first goes on depositing at 500 °C in rev-vdW-DF2. Only bare C atoms and chains become graphite, so any other fragments can jam the face, and delay that by over 100 K. ", "rev-vdW-DF2": 0.0, "r²SCAN+rVV10": 0.0, "optB88-vdW": 0.0, "RPBE": 0.0}], "agreement": {"margin": 25.0, "all methods but RPBE": {"on_each_member's_sign": {"agree": 0, "disagree": 0, "too_close_to_tell": 12}, "on_each_pair's_order": {"agree": 0, "disagree": 0, "too_close_to_tell": 66}}, "all methods": {"on_each_member's_sign": {"agree": 0, "disagree": 0, "too_close_to_tell": 12}, "on_each_pair's_order": {"agree": 0, "disagree": 0, "too_close_to_tell": 66}}, "r²SCAN+rVV10 against rev-vdW-DF2": {"on_each_member's_sign": {"agree": 0, "disagree": 0, "too_close_to_tell": 12}, "on_each_pair's_order": {"agree": 0, "disagree": 0, "too_close_to_tell": 66}, "mean_difference": 0.0, "mean_absolute_difference_as_percent_of_the_mean_size": null, "mean_absolute_difference_in_changes_between_members_as_percent_of_their_mean_size": null}, "optB88-vdW against rev-vdW-DF2": {"on_each_member's_sign": {"agree": 0, "disagree": 0, "too_close_to_tell": 12}, "on_each_pair's_order": {"agree": 0, "disagree": 0, "too_close_to_tell": 66}, "mean_difference": 0.0, "mean_absolute_difference_as_percent_of_the_mean_size": null, "mean_absolute_difference_in_changes_between_members_as_percent_of_their_mean_size": null}, "RPBE against rev-vdW-DF2": {"on_each_member's_sign": {"agree": 0, "disagree": 0, "too_close_to_tell": 12}, "on_each_pair's_order": {"agree": 0, "disagree": 0, "too_close_to_tell": 66}, "mean_difference": 0.0, "mean_absolute_difference_as_percent_of_the_mean_size": null, "mean_absolute_difference_in_changes_between_members_as_percent_of_their_mean_size": null}}}]}